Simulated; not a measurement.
{"reaction": "InF3 + SiH2I2 → InF2I + SiH2FI", "what": "Exchange of ligands in the gas: F on In changes places with I on the Si of SiH2I2.", "about": "One reaction of two uncharged molecules in the gas. The first is a precursor for atomic layer or chemical vapour deposition, a fragment of one or the product of its earlier exchanges, and the other a co-reactant, etchant, by-product or radical that it may meet. Such reactions run where doses overlap, and are only analogues of those on a surface. The reaction was listed by rule, so the same pair may react faster in another way, and its molecules may never have been made. Each is taken as a monomer, though some, such as BH3 and many of Al's, dimerise. Formulas show which atoms are joined, and no multiple bonds.", "method": {"program": "PySCF 2.15.1, in Gaussian basis sets with density fitting. Elements beyond Kr have scalar-relativistic core potentials, and lighter ones no relativity.", "search": "The learned potential OrbMol-v2 searched each molecule's shapes, conformers and spins. It sought the path from random guesses with the bonds half made, and by drawing the free molecules together, and followed each saddle down on both sides. Isomers of one complex are taken to interconvert freely.", "structures": "The lowest few forms of each molecule and the lowest path's saddles were relaxed in ωB97X-D3(BJ), in def2-TZVP with def2-SVP on C and H. So were that path's intermediates, and the reactants' complex and the deepest one where the potential binds them by over 34 kJ/mol, in one whole spin. That functional also gave the harmonic vibrations (by finite differences), the dipoles, the Mayer bond orders and the Hirshfeld charges, whose free atoms are spherical, spin-restricted Hartree–Fock ones.", "energies": "Single points on those structures in def2-TZVPD, with no counterpoise correction. ωB97M-V is the main method, and each molecule has the spin that is lowest in it. Open shells are unrestricted, and so is a singlet saddle, pair's complex or molecule with a partly filled d shell, where ωB97X-D3(BJ) finds that lower. Those states were tested for stability only in that functional, from which the others start. The d⁰ molecules of Cr, Ru and Os were tested too, unless a doubt says otherwise, but are taken as open shells only where all four functionals prefer that by 8 kJ/mol or more, since exact exchange favours it. Other singlet molecules are restricted and untested. r²SCAN has no exact exchange, and usually puts barriers too low. Spin–orbit coupling is left out, but for the levels of free O, OH and halogen atoms, which are from separate first-order PBE0 runs in our DFT code.", "CCSD(T)": "On restricted Hartree–Fock orbitals with a frozen core, in def2-TZVPP, plus MP2's change on going to def2-QZVPP. It isn't extrapolated to a complete basis. Transition metals' outer s and p shells, and the d shells of Ga to Br and In to I, are correlated in these valence bases with no counterpoise correction, which overbinds their saddles and complexes (by up to 26 kJ/mol, or 39%, in a few tests in MP2).", "thermal_terms": "Ideal gases at 1 bar, of rigid rotors with unscaled harmonic vibrations, each in one conformer. The entropy of modes under about 100 cm⁻¹ is damped by Grimme's formula. All the methods share these terms.", "rates": "Transition-state theory from the free reactants over each saddle, with Eckart's tunnelling. That is in series with their meeting, as hard spheres 5 Å across, and with the products' parting, by detailed balance with such a meeting (or for a single product, with its falling apart at kT/h). They're forward rates, in the limit of high pressure, with any complex in a steady state. An error of 10 kJ/mol changes one eightfold at 300 °C. The shared entropies' error can be tenfold too, and isn't in the spread."}, "known_errors": ["Against measurements on small molecules, ωB97M-V missed three of our five marks. Its reaction enthalpies are off by 7 kJ/mol on average (8%) in 27 cases with no transition metal, which passed, and by 20 (24%) in 14 with one, which missed. Its 16 rates of abstraction are off threefold on average, which passed. Its 12 other rates are off twentyfold, and their changes between like cases by 106%, which missed. The worst are its only two of transition metals: Ti(NMe2)4 with NH3 is ten million times too slow, for no known reason, and Fe(CO)4 with H2, which changes spin, 20,000 times too fast. Its 20 activation energies are off by 7 kJ/mol (42%), which missed. In that order CCSD(T), which lacks that Ti case, is off by 6%, 16%, elevenfold, eightfold and 21%. Four more cases have no calculated rate. Nearly all the rates are of silanes and germanes, and none is of Mo, W, Ru, Rh or Ir, nor of an exchange between centres, a silylation, an addition to an oxo or a transfer of O.", "In 47 random cases with a rate, most of them small, a separate search from other random starts gave one over ten times higher in 1 (2%), by 300,000 times, and over ten times lower in 2.", "DFT refines only the potential's lowest saddle for a stage, unless that fails. "], "molecules": {"InF3": {"spin": "singlet", "reacting_bonds": ["In–F 1.92 Å, order 0.91"], "charges_e": ["In +0.99"], "dipole_D": 0.01, "symmetry_number": 6}, "SiH2I2": {"spin": "singlet", "reacting_bonds": ["Si–I 2.41 Å, order 1.18"], "charges_e": ["Si +0.24"], "dipole_D": 0.84, "symmetry_number": 2}, "InF2I": {"spin": "singlet", "reacting_bonds": ["In–I 2.56 Å, order 1.17"], "charges_e": ["In +0.76"], "dipole_D": 2.65, "symmetry_number": 2}, "SiH2FI": {"spin": "singlet", "reacting_bonds": ["Si–F 1.60 Å, order 1.11"], "charges_e": ["Si +0.39"], "dipole_D": 1.24, "symmetry_number": 1}}, "reaction_enthalpy_at_298_K_kJ_mol": {"ωB97M-V": -150.6, "PW6B95-D3(BJ)": -150.8, "PBE0-D3(BJ)": -144.7, "r²SCAN-D4": -149.4, "CCSD(T)": -152.3, "range": "7.6 kJ/mol, 5% of their mean size", "signs": "agree"}, "of_which_zero_point_kJ_mol": 2.3, "reaction_entropy_at_298_K_J_mol_K": 11.4, "ωB97M-V_reaction_free_energy_at_1_bar_kJ_mol": {"100 °C": -154.9, "200 °C": -156.0, "300 °C": -157.1, "400 °C": -158.1}, "paths": [{"whole_spin": "singlet", "tries": 64, "path": "The lowest found. A lower one may exist.", "stages": [{"no_barrier": "On the potential the free reactants can fall together into the products' complex with no barrier. ωB97X-D3(BJ) single points at 21 places on that approach, from +0 to -220 kJ/mol over those molecules in their lowest spins, show none over 4 kJ/mol, though one between two of them wouldn't show, and that functional and basis tend to bind more than ωB97M-V does."}], "lowest_complexes_found": [{"what": "the products' complex", "enthalpy_over_the_free_reactants_at_298_K_kJ_mol": {"ωB97M-V": -200.0, "PW6B95-D3(BJ)": -198.8, "PBE0-D3(BJ)": -192.5, "r²SCAN-D4": -199.6, "range": "7.5 kJ/mol, 4% of their mean size", "signs": "agree"}, "entropy_at_298_K_J_mol_K": -144.4, "parting": ["In–F 4.03 Å, order 0.00", "Si–I 5.66 Å, order 0.00"], "forming": ["In–I 2.59 Å, order 1.09", "Si–F 1.58 Å, order 1.17"], "other_bonds_between_the_two": ["In–I 2.86 Å, order 0.41"], "charge_on_the_first_reactants_atoms_e": -0.29}, {"what": "an intermediate with both the old and the new bonds, off the path that was found", "enthalpy_over_the_free_reactants_at_298_K_kJ_mol": {"ωB97M-V": -72.9, "PW6B95-D3(BJ)": -77.4, "PBE0-D3(BJ)": -73.1, "r²SCAN-D4": -75.0, "range": "4.5 kJ/mol, 6% of their mean size", "signs": "agree"}, "entropy_at_298_K_J_mol_K": -159.0, "parting": ["In–F 2.11 Å, order 0.38", "Si–I 2.60 Å, order 0.79"], "forming": ["In–I 2.69 Å, order 0.67", "Si–F 1.89 Å, order 0.53"], "charge_on_the_first_reactants_atoms_e": -0.14}]}], "rates": {"no_saddle": "The methods enter only by the reaction's free energy, so their agreement says nothing of the rate's error.", "°C": [100, 200, 300, 400], "log10_rate_constant_cm3_per_molecule_and_s": {"hard spheres": [-9.7, -9.6, -9.6, -9.5]}, "ωB97M-V_log10_chance_per_collision": [0.0, 0.0, 0.0, 0.0], "ωB97M-V_limited_at_300_°C_by": "the reactants' meeting, so this is only a ceiling, and the need to line up can make the real rate far lower"}, "run_times": ["search over shapes, conformers and spins, with the learned potential OrbMol-v2, 4 runs (4 to 5 atoms): 8 to 21 s each on 4 vCPUs (AMD EPYC, Intel Xeon).", "ωB97X-D3(BJ) relaxations and vibrations, and single points in four functionals, in PySCF, 3 runs (4 to 5 atoms): 51 to 118 s each on 4 vCPUs (AMD EPYC, Intel Xeon).", "ωB97X-D3(BJ) relaxations and vibrations, and single points in four functionals, in PySCF (4 atoms): 71 s on 8 vCPUs (AMD EPYC).", "search for a reaction's path, with the learned potential OrbMol-v2 (9 atoms): 116 s on 16 vCPUs (AMD EPYC).", "ωB97X-D3(BJ) single points along a path, in PySCF (9 atoms): 442 s on 8 vCPUs (AMD EPYC).", "ωB97X-D3(BJ) relaxation of a complex, its vibrations, and single points in four functionals, in PySCF, 2 runs (9 atoms): 951 to 1,311 s each on 8 vCPUs (AMD EPYC).", "CCSD(T) in a triple-zeta basis, and MP2 in that and a quadruple-zeta one, in PySCF, 2 runs (4 to 5 atoms): 72 to 98 s each on 4 vCPUs (AMD EPYC).", "CCSD(T) in a triple-zeta basis, and MP2 in that and a quadruple-zeta one, in PySCF, 2 runs (4 to 5 atoms): 113 to 122 s each on 8 vCPUs (AMD EPYC)."]}